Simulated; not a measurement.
{"material": "amorphous Si₈₅Mg₁₅ oxynitride with 33% N", "family": "silicate, aluminate and oxynitride glasses", "design": {"Al": 0, "Mg": 15, "Sr": 0, "La": 0, "Y": 0, "Sc": 0, "Ta": 0, "Ti": 0, "nitrogen": 33}, "nominal_atomic_percent": {"Si": 32.84, "Mg": 5.8, "O": 41.11, "N": 20.25}, "method": "One small cell of this glass, which a learned potential quenched from the melt. r²SCAN in the DFT code relaxed the atoms without spin, in a cell whose volume the potential had set, and HSE06 was run on the result. A gap lies between a cell's highest filled and lowest empty levels at Γ, so tail and defect states count. The formation energy is from the elements' crystals and O₂ and N₂ molecules, with no correction. The quench is many orders of magnitude faster than any real melt's, and the glass has no hydrogen or pores, so a deposited film may be denser or lighter. This composition may crystallise, unmix or lose nitrogen when it is really melted.", "check_against_measurements": "None of these values has been checked against measurements.", "atoms_in_the_cell": {"Mg": 5, "N": 16, "O": 33, "Si": 26}, "shows_crystalline_order": false, "formation_energy_ev_per_atom": -2.237, "r2scan_gap_ev": 3.904, "hse06_gap_ev": 4.877, "relaxation": {"converged": true, "steps": 7, "energy_change_ev": -0.109, "largest_force_left_ev_per_angstrom": 0.012}, "structure_from_the_learned_potential": {"cubic_cell_side_angstrom": 10.025, "positions_angstrom": {"Mg": [[2.748, 7.445, 3.216], [0.319, 6.007, 7.405], [3.548, 9.613, 5.135], [9.933, 2.421, 7.929], [4.717, 5.464, 3.527]], "N": [[8.206, 9.846, 5.937], [1.233, 4.893, 0.862], [9.052, 0.182, 1.347], [6.076, 6.881, 4.214], [7.143, 2.072, 2.537], [5.92, 1.1, 0.155], [6.175, 6.895, 9.95], [3.228, 6.858, 9.586], [2.89, 1.466, 4.764], [9.295, 0.901, 3.596], [1.756, 1.547, 7.591], [8.318, 5.168, 0.094], [4.339, 1.452, 1.985], [7.981, 4.474, 4.431], [10.024, 2.507, 5.685], [2.493, 8.798, 7.495]], "O": [[6.009, 3.712, 0.584], [2.554, 3.712, 6.144], [9.963, 7.859, 6.822], [5.633, 9.553, 5.328], [4.832, 7.138, 7.549], [8.61, 7.925, 0.121], [4.23, 8.733, 3.527], [6.469, 5.004, 8.182], [0.319, 4.161, 3.358], [0.523, 5.185, 5.616], [0.709, 0.014, 5.807], [8.557, 7.189, 4.909], [7.71, 2.715, 8.831], [2.973, 5.711, 4.372], [1.824, 0.645, 2.45], [8.227, 0.19, 8.818], [0.04, 4.266, 8.35], [6.171, 0.973, 7.459], [0.666, 9.679, 9.307], [5.487, 3.738, 3.512], [2.084, 8.141, 4.961], [2.598, 3.246, 2.65], [0.39, 2.47, 1.414], [2.367, 6.179, 7.014], [0.588, 6.546, 9.291], [1.568, 7.528, 1.706], [6.912, 9.34, 3.037], [7.92, 6.521, 2.34], [3.199, 0.459, 9.614], [7.432, 7.434, 7.367], [4.631, 8.817, 0.881], [4.192, 6.415, 1.938], [6.924, 2.035, 5.203]], "Si": [[2.999, 1.698, 3.072], [4.424, 0.355, 0.634], [7.917, 0.53, 2.619], [3.25, 7.274, 7.937], [2.225, 5.197, 5.66], [9.639, 4.016, 4.795], [0.27, 1.016, 2.187], [1.965, 2.177, 6.026], [6.688, 0.614, 5.965], [7.091, 4.147, 9.449], [9.184, 9.423, 9.898], [1.779, 6.553, 0.498], [9.98, 5.034, 9.762], [7.728, 6.693, 0.729], [6.952, 1.205, 8.865], [6.245, 6.642, 8.211], [5.809, 2.297, 1.473], [1.3, 8.623, 6.239], [5.763, 8.512, 3.926], [9.481, 0.858, 5.246], [7.605, 6.237, 3.949], [2.04, 0.184, 8.518], [8.408, 8.125, 6.234], [6.891, 3.125, 3.94], [4.585, 7.213, 0.616], [1.184, 3.745, 2.083]]}}, "structure_relaxed_by_dft": {"cubic_cell_side_angstrom": 10.025, "positions_angstrom": {"Mg": [[2.733, 7.448, 3.211], [0.336, 6.008, 7.43], [3.556, 9.593, 5.118], [9.957, 2.451, 7.891], [4.685, 5.44, 3.524]], "N": [[8.207, 9.844, 5.928], [1.218, 4.926, 0.894], [9.065, 0.187, 1.36], [6.056, 6.856, 4.212], [7.145, 2.073, 2.528], [5.937, 1.092, 0.154], [6.166, 6.888, 9.94], [3.222, 6.874, 9.583], [2.938, 1.465, 4.773], [9.293, 0.921, 3.605], [1.77, 1.546, 7.606], [8.303, 5.181, 0.092], [4.358, 1.434, 1.99], [7.98, 4.471, 4.413], [10.005, 2.51, 5.72], [2.484, 8.799, 7.486]], "O": [[5.984, 3.712, 0.583], [2.544, 3.715, 6.152], [9.959, 7.867, 6.811], [5.627, 9.527, 5.351], [4.832, 7.148, 7.526], [8.595, 7.953, 0.117], [4.225, 8.729, 3.521], [6.455, 5.005, 8.16], [0.366, 4.119, 3.401], [0.499, 5.185, 5.636], [0.716, 0.021, 5.76], [8.56, 7.191, 4.88], [7.677, 2.735, 8.833], [2.941, 5.697, 4.361], [1.829, 0.67, 2.467], [8.274, 0.241, 8.817], [0.043, 4.278, 8.372], [6.179, 0.943, 7.465], [0.685, 9.668, 9.328], [5.495, 3.738, 3.496], [2.085, 8.127, 4.956], [2.622, 3.242, 2.633], [0.37, 2.485, 1.423], [2.36, 6.179, 7.012], [0.577, 6.554, 9.312], [1.564, 7.554, 1.697], [6.915, 9.341, 3.069], [7.899, 6.53, 2.33], [3.224, 0.42, 9.612], [7.428, 7.417, 7.337], [4.666, 8.802, 0.903], [4.183, 6.403, 1.938], [6.884, 2.016, 5.187]], "Si": [[3.017, 1.705, 3.075], [4.448, 0.339, 0.64], [7.919, 0.528, 2.627], [3.248, 7.271, 7.932], [2.206, 5.194, 5.653], [9.63, 4.009, 4.805], [0.276, 1.031, 2.197], [2.026, 2.161, 6.037], [6.678, 0.598, 5.962], [7.06, 4.162, 9.454], [9.2, 9.445, 9.91], [1.776, 6.571, 0.499], [9.972, 5.048, 9.783], [7.721, 6.71, 0.726], [6.961, 1.215, 8.864], [6.233, 6.642, 8.206], [5.81, 2.29, 1.465], [1.298, 8.629, 6.217], [5.753, 8.494, 3.925], [9.482, 0.872, 5.249], [7.587, 6.228, 3.94], [2.057, 0.172, 8.525], [8.409, 8.121, 6.209], [6.886, 3.114, 3.927], [4.584, 7.206, 0.625], [1.198, 3.738, 2.079]]}}, "run_times": ["a learned potential's quench at 7 K/ps in LAMMPS, 4 melts to a run, 4 runs (396 to 401 atoms): 4,690 to 5,800 s each on 4 vCPUs (AMD EPYC).", "a learned potential's quench of 6 small cells in LAMMPS (80 atoms): 274 s on 4 vCPUs (AMD EPYC).", "r²SCAN relaxation, 6 runs (78 to 80 atoms): 20 to 36 s each on 16 vCPUs (Intel Xeon).", "r²SCAN single point, 6 runs (78 to 80 atoms): 7 to 15 s each on 16 vCPUs (Intel Xeon).", "HSE06 single point, 6 runs (78 to 80 atoms): 11 to 34 s each on 16 vCPUs (AMD EPYC, Intel Xeon)."]}